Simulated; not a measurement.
{"series": "Selective deposition: Ru(tmm)(CO)₃ [tricarbonyl(trimethylenemethane)ruthenium] on a layer of each inhibitor on bare NiSi(010), in the setting Pnma, whose b is the shortest axis", "what_changes": "the inhibitor", "about": "These values are gathered from the members' own records, and the series may have further members that aren't given here. A pair of members is compared in the methods that have both. The methods disagree on it if two put it in opposite orders, each by more than any stated margin, and it's otherwise too close to tell if one is within that margin. Signs are counted likewise. A percentage is null where the mean size is within the margin. Agreement between methods doesn't show that they're right.", "quantities": [{"quantity": "the whole precursor's adsorption energy on the full layer, in eV", "methods_and_checks": ["Plane-wave PAW DFT on slabs in the DFT code. Learned potentials proposed the structures, r²SCAN+rVV10 converged them, and any other method is a single point on those. Energies have no zero-point terms. Each member has the fastest of its searched reactions, by transition-state theory at 250 °C and 10 Pa, so the sort can change along the series. A product can fall back until its by-product leaves, or until a further step uses it up, which is assumed to take a second. An H atom that splits off an arriving molecule on a metal is assumed not to return. The layer is one packing in a small periodic cell, on an ideal slab, and a missing molecule repeats in every cell. A real layer has a range of gaps, and boundaries and dirt, and can spread aside to make room. A co-reactant can also change it, as by hydrolysing a silane's remaining ligands. So these numbers don't say whether a real film grows. No barrier in a layer has been checked against a measurement. Forty cases on layers were searched again, from another seed and with twice the effort. In r²SCAN+rVV10, 76 bound states moved by 0.06 eV on average (5% of the binding), and three were lower by 0.2 to 0.9 eV. 126 reactions' tops moved by 0.15 eV (13% of their mean distance from the gas's level): 12 were lower by 0.2 to 1.3 eV, and 14 higher by 0.2 to 1.0. So the fastest rate at 250 °C moved over a hundredfold on 17 of 75 faces. Both searches share their potentials and their rules for sites, and can miss the same path. These are calculated steps on ideal slabs, and no forecast of whether or where a film grows, even where the methods agree. A rule that we built on such steps called 22 of 50 published cases of selective deposition rightly (44%), where always saying “no selectivity” gets 25."], "members": [{"member": "SiMe₃(NMe₂) [(dimethylamino)trimethylsilane]", "r²SCAN+rVV10": -1.15, "rev-vdW-DF2": -0.8, "optB88-vdW": -0.86}, {"member": "aniline", "r²SCAN+rVV10": -0.81, "rev-vdW-DF2": -0.74, "optB88-vdW": -1.04}]}, {"quantity": "the energy of the fastest reaction's top on the full layer, from the reactants, in eV", "methods_and_checks": ["Plane-wave PAW DFT on slabs in the DFT code. Learned potentials proposed the structures, r²SCAN+rVV10 converged them, and any other method is a single point on those. Energies have no zero-point terms. Each member has the fastest of its searched reactions, by transition-state theory at 250 °C and 10 Pa, so the sort can change along the series. A product can fall back until its by-product leaves, or until a further step uses it up, which is assumed to take a second. An H atom that splits off an arriving molecule on a metal is assumed not to return. The layer is one packing in a small periodic cell, on an ideal slab, and a missing molecule repeats in every cell. A real layer has a range of gaps, and boundaries and dirt, and can spread aside to make room. A co-reactant can also change it, as by hydrolysing a silane's remaining ligands. So these numbers don't say whether a real film grows. No barrier in a layer has been checked against a measurement. Forty cases on layers were searched again, from another seed and with twice the effort. In r²SCAN+rVV10, 76 bound states moved by 0.06 eV on average (5% of the binding), and three were lower by 0.2 to 0.9 eV. 126 reactions' tops moved by 0.15 eV (13% of their mean distance from the gas's level): 12 were lower by 0.2 to 1.3 eV, and 14 higher by 0.2 to 1.0. So the fastest rate at 250 °C moved over a hundredfold on 17 of 75 faces. Both searches share their potentials and their rules for sites, and can miss the same path. These are calculated steps on ideal slabs, and no forecast of whether or where a film grows, even where the methods agree. A rule that we built on such steps called 22 of 50 published cases of selective deposition rightly (44%), where always saying “no selectivity” gets 25."], "members": [{"member": "SiMe₃(NMe₂) [(dimethylamino)trimethylsilane]", "note": "Ru(tmm)(CO)₃ → Ru(tmm)(CO)₂* + CO*.", "r²SCAN+rVV10": -0.9, "rev-vdW-DF2": -0.61, "optB88-vdW": -0.67}, {"member": "aniline", "note": "Ru(tmm)(CO)₃ → Ru(tmm)(CO)₂* + CO*.", "r²SCAN+rVV10": 1.64, "rev-vdW-DF2": 1.72, "optB88-vdW": 1.34}]}, {"quantity": "the whole precursor's adsorption energy on the layer with one molecule missing, in eV", "methods_and_checks": ["Plane-wave PAW DFT on slabs in the DFT code. Learned potentials proposed the structures, r²SCAN+rVV10 converged them, and any other method is a single point on those. Energies have no zero-point terms. Each member has the fastest of its searched reactions, by transition-state theory at 250 °C and 10 Pa, so the sort can change along the series. A product can fall back until its by-product leaves, or until a further step uses it up, which is assumed to take a second. An H atom that splits off an arriving molecule on a metal is assumed not to return. The layer is one packing in a small periodic cell, on an ideal slab, and a missing molecule repeats in every cell. A real layer has a range of gaps, and boundaries and dirt, and can spread aside to make room. A co-reactant can also change it, as by hydrolysing a silane's remaining ligands. So these numbers don't say whether a real film grows. No barrier in a layer has been checked against a measurement. Forty cases on layers were searched again, from another seed and with twice the effort. In r²SCAN+rVV10, 76 bound states moved by 0.06 eV on average (5% of the binding), and three were lower by 0.2 to 0.9 eV. 126 reactions' tops moved by 0.15 eV (13% of their mean distance from the gas's level): 12 were lower by 0.2 to 1.3 eV, and 14 higher by 0.2 to 1.0. So the fastest rate at 250 °C moved over a hundredfold on 17 of 75 faces. Both searches share their potentials and their rules for sites, and can miss the same path. These are calculated steps on ideal slabs, and no forecast of whether or where a film grows, even where the methods agree. A rule that we built on such steps called 22 of 50 published cases of selective deposition rightly (44%), where always saying “no selectivity” gets 25."], "members": [{"member": "aniline", "r²SCAN+rVV10": -0.92, "rev-vdW-DF2": -0.85, "optB88-vdW": -1.13}]}, {"quantity": "the energy of the fastest reaction's top on the layer with one molecule missing, from the reactants, in eV", "methods_and_checks": ["Plane-wave PAW DFT on slabs in the DFT code. Learned potentials proposed the structures, r²SCAN+rVV10 converged them, and any other method is a single point on those. Energies have no zero-point terms. Each member has the fastest of its searched reactions, by transition-state theory at 250 °C and 10 Pa, so the sort can change along the series. A product can fall back until its by-product leaves, or until a further step uses it up, which is assumed to take a second. An H atom that splits off an arriving molecule on a metal is assumed not to return. The layer is one packing in a small periodic cell, on an ideal slab, and a missing molecule repeats in every cell. A real layer has a range of gaps, and boundaries and dirt, and can spread aside to make room. A co-reactant can also change it, as by hydrolysing a silane's remaining ligands. So these numbers don't say whether a real film grows. No barrier in a layer has been checked against a measurement. Forty cases on layers were searched again, from another seed and with twice the effort. In r²SCAN+rVV10, 76 bound states moved by 0.06 eV on average (5% of the binding), and three were lower by 0.2 to 0.9 eV. 126 reactions' tops moved by 0.15 eV (13% of their mean distance from the gas's level): 12 were lower by 0.2 to 1.3 eV, and 14 higher by 0.2 to 1.0. So the fastest rate at 250 °C moved over a hundredfold on 17 of 75 faces. Both searches share their potentials and their rules for sites, and can miss the same path. These are calculated steps on ideal slabs, and no forecast of whether or where a film grows, even where the methods agree. A rule that we built on such steps called 22 of 50 published cases of selective deposition rightly (44%), where always saying “no selectivity” gets 25."], "members": [{"member": "aniline", "note": "Ru(tmm)(CO)₃ → Ru(tmm)(CO)₂* + CO*.", "r²SCAN+rVV10": 0.56, "rev-vdW-DF2": 0.7, "optB88-vdW": 0.56}]}]}